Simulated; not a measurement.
{"series": "Pairs of Zr on a site of Sc with a defect on a site of Sc in bixbyite Sc2O3, at the charge 0", "what_changes": "the partner", "about": "These values are gathered from the members' own records, and the series may have further members that aren't given here. A pair of members is compared in the methods that have both. The methods disagree on it if two put it in opposite orders, each by more than any stated margin, and it's otherwise too close to tell if one is within that margin. Signs are counted likewise. A percentage is null where the mean size is within the margin. Agreement between methods doesn't show that they're right.", "quantities": [{"quantity": "the relaxation volume, in Å³", "methods_and_checks": ["Plane-wave PAW DFT, from supercells' stresses, with each method on its own lattice. Against measurements, and as a share of their mean size, HSE06 missed the volumes of 12 dopants in Si, Ge, GaAs and diamond by 20% on average, the pressure shifts of 16 levels in Si, Ge, GaAs and InP by 19%, and the traceless dipoles of 6 defects in Si and diamond by 26%, with every clear sign right. Most of those levels' shifts are largely the band's own. No other host was checked, and so no oxide or nitride."], "members": [{"member": "Al on a site of Sc", "HSE06": -5.2, "DD-r²SCAN": -5.3, "r²SCAN": -5.0}, {"member": "Mg on a site of Sc", "HSE06": 0.0, "DD-r²SCAN": -0.1, "r²SCAN": 0.1}, {"member": "Zr on a site of Sc", "HSE06": 5.8, "DD-r²SCAN": 5.9, "r²SCAN": 6.3}], "agreement": {"margin": 0.7, "all methods": {"on_each_member's_sign": {"agree": 2, "disagree": 0, "too_close_to_tell": 1}, "on_each_pair's_order": {"agree": 3, "disagree": 0}}, "DD-r²SCAN against HSE06": {"on_each_member's_sign": {"agree": 2, "disagree": 0, "too_close_to_tell": 1}, "on_each_pair's_order": {"agree": 3, "disagree": 0}, "mean_difference": -0.0333, "mean_absolute_difference_as_percent_of_the_mean_size": 2.7, "mean_absolute_difference_in_changes_between_members_as_percent_of_their_mean_size": 1.8}, "r²SCAN against HSE06": {"on_each_member's_sign": {"agree": 2, "disagree": 0, "too_close_to_tell": 1}, "on_each_pair's_order": {"agree": 3, "disagree": 0}, "mean_difference": 0.267, "mean_absolute_difference_as_percent_of_the_mean_size": 7.3, "mean_absolute_difference_in_changes_between_members_as_percent_of_their_mean_size": 3.6}}}]}